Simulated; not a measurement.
{"material": "I-42d CuGaTe₂(110) on R-3m RbTbSe₂(10-14)", "family": "junctions of semiconductors and insulators", "design": {"substrate": "RbTbSe2", "film": "CuGaTe2", "fit": 1}, "method": "One abrupt interface between two stoichiometric slabs in vacuum, at 0 K, with the film strained to the substrate. Indices are on the axes of each space group's standard setting. Each crystal was relaxed beforehand in r²SCAN+rVV10 in VASP. The learned potential PET-MAD ranked its faces and endings, and with D3 chose the arrangement, and but for magnetic metals and some other magnets set the film's thinning and inner displacements and each slab's far face, which DFT holds as they are. r²SCAN+rVV10 in our DFT code (PAW, 480 eV, dipole correction) relaxed up to 6 Å on each side of the interface, and the same atoms of each slab alone, for up to three pairs of endings. The values are those of the pair with the highest work of separation less the cost of its two cuts, which is the potential's less what the bare slabs gain in DFT. Band edges are those of the unstrained bulk crystals in HSE06, plus any spin–orbit shift from r²SCAN in VASP, lined up by the atoms' potentials in each slab's middle, and followed to the interface along any field there.", "check_against_measurements": {"summary": "The valence offsets were compared with published measurements on 103 pairs, whatever face was measured, and the conduction offsets on 40, many of them derived from measured gaps. They were 0.91 and 0.93 eV off (root mean square). Half of the valence offsets were within 0.38 eV, but 19 missed by over 1 eV, and the worst by 3.9 eV. Sorted afterwards, those with a face that is said to be made neutral by a partly filled plane, or with a warning of a field, did no better than predicting no change, and those with a gap of over 6 eV were about 1.2 eV off. The work and the dipole are unchecked. About a fifth of the library was added after this comparison: most of its magnets, ordered alloys and semimetals, every crystal of over 24 atoms, and those with Pr, Nd or a noble gas.", "properties": {"valence offset": {"bar": "missed, with a mean error in a change of 0.92 eV, against a bar of 0.35 and 1.76 for predicting no change", "least_change_taken_as_resolved": "0.95 eV"}, "conduction offset": {"bar": "missed, with a mean error in a change of 0.70 eV, against a bar of 0.35 and 1.42 for predicting no change", "least_change_taken_as_resolved": "0.95 eV"}}}, "known_limit": "Where our DFT code holds a lanthanide's 4f shell in the core, it uses pslibrary's PAW files with an added f projector. That projector was set by agreement with VASP, so a repeat in VASP isn't wholly independent. Our DFT code often warns that a k-mesh, which is shifted off Γ, lacks the crystal's symmetry. For 107 bulk crystals with that warning, the HSE06 gaps were within 0.1 eV of VASP's. Its effect on the slabs is untested.", "warnings": ["The 4f electrons of Tb are held in the core, as for a trivalent atom, by pslibrary's PAW files with an added f projector that was set by agreement with VASP.", "Nothing tests how far the two crystals would react in time, or whether this interface could be grown. Other faces, endings or oxygen contents can give very different values."], "substrate": {"formula": "RbTbSe2", "space_group": "R-3m", "lattice_lengths_A": [4.215, 4.215, 23.7], "face": "(10-14)", "cells_in_the_ending": 1, "outer_planes_before_relaxing": "RbTbSe, Se at 0.4 Å", "on_the_relaxed_bare_face": "each element's outermost atom lies at a depth of 0.0 Å for Rb, 0.0 Å for Se and 0.5 Å for Tb", "hse06_gap_eV": 2.54, "r2scan_rvv10_gap_without_spin_orbit_coupling_eV": 2.22, "spin_orbit_coupling_included": true, "bare_ionisation_energy_eV": 4.82, "bare_electron_affinity_eV": 2.28}, "film": {"formula": "CuGaTe2", "space_group": "I-42d", "lattice_lengths_A": [6.003, 6.003, 11.971], "face": "(110)", "cells_in_the_ending": 1, "outer_planes_before_relaxing": "CuGaTe₂, CuGaTe₂ at 2.2 Å", "on_the_relaxed_bare_face": "each element's outermost atom lies at a depth of 0.0 Å for Te, 0.9 Å for Ga and 0.9 Å for Cu", "note": "The lattice lengths are the unstrained crystal's, and the bare levels the strained film's.", "hse06_gap_eV": 1.2, "r2scan_rvv10_gap_without_spin_orbit_coupling_eV": 0.78, "spin_orbit_coupling_included": true, "bare_ionisation_energy_eV": 4.99, "bare_electron_affinity_eV": 3.79}, "fit": "3 cells of CuGaTe₂(110) on 4 of RbTbSe₂(10-14), with [1-10] along [1-210], in 156.4 Å² and 228 atoms; the film is strained by +3.4% and −0.7% in the plane and −1.3% along its normal", "values": {"valence_offset_eV": 0.88, "conduction_offset_eV": -0.46, "work_of_separation_J_per_m2": 0.42, "shortest_distance_across_A": 2.44, "interface_dipole_eV": 1.06, "alignment": "straddling (type I), with the lower conduction edge in CuGaTe₂ and the higher valence edge in CuGaTe₂"}, "standard_errors": {}, "definitions": {"valence_offset_eV": "The film's valence edge less the substrate's.", "conduction_offset_eV": "The film's conduction edge less the substrate's.", "work_of_separation_J_per_m2": "The energy to part the interface into two relaxed slabs, with the film still strained.", "shortest_distance_across_A": "The shortest distance between an atom of the substrate and one of the film.", "interface_dipole_eV": "How far joining raises the film's levels against the substrate's, from where a common vacuum level puts them."}, "search": ["the learned potential PET-MAD, with D3's dispersion, relaxed 32 placings, and has a work of separation of 0.44 J/m² for this one", "RbTbSe₂ ends, before relaxing and in one cell of its face, in RbTbSe, Se at 0.4 Å", "CuGaTe₂ ends, before relaxing and in one cell of its face, in CuGaTe₂, CuGaTe₂ at 2.2 Å", "the potential has no spin, and was given Y in place of Tb"], "other_endings": [], "bonding": "shortest distance across 2.44 Å (Cu–Se, the film's atom first); contacts within 1.17 times their covalent radii and 0.7 Å of both atoms' shortest: Cu–Se 1.3 per nm² at 2.44–2.56 Å, Ga–Se 1.3 per nm² at 2.46–2.50 Å, Te–Tb 2.6 per nm² at 3.16–3.25 Å, Te–Rb 2.6 per nm² at 3.30–3.73 Å, Cu–Rb 0.6 per nm² at 4.09 Å", "structure": {"cell_A": [[-8.43, 0.0, 0.0], [-4.215, -18.558, 0.0], [0.0, 0.0, 53.76]], "symbols": "Se Rb Tb Se Se Rb Tb Se Se Rb Tb Se Se Rb Tb Se Se Rb Tb Se Se Rb Tb Se Se Rb Tb Se Se Rb Tb Se Se Rb Tb Se Se Rb Tb Se Se Rb Tb Se Se Rb Tb Se Se Rb Tb Se Se Rb Tb Se Se Rb Tb Se Se Rb Tb Se Se Rb Tb Se Se Rb Tb Se Se Rb Tb Se Se Rb Tb Se Se Rb Tb Se Se Rb Tb Se Se Rb Tb Se Se Rb Tb Se Te Cu Ga Te Te Cu Ga Te Te Cu Ga Te Te Cu Ga Te Te Cu Ga Te Te Cu Ga Te Te Cu Ga Te Te Cu Ga Te Te Cu Ga Te Te Cu Ga Te Te Cu Ga Te Te Cu Ga Te Te Cu Ga Te Te Cu Ga Te Te Cu Ga Te Te Cu Ga Te Te Cu Ga Te Te Cu Ga Te Te Cu Ga Te Te Cu Ga Te Te Cu Ga Te Te Cu Ga Te Te Cu Ga Te Te Cu Ga Te Te Cu Ga Te Te Cu Ga Te Te Cu Ga Te Te Cu Ga Te Te Cu Ga Te Te Cu Ga Te Te Cu Ga Te Te Cu Ga Te Te Cu Ga Te", "substrate_atoms": 96, "positions_from_the_learned_potential_A": [[-8.43, -6.86, 6.9], [-6.32, -0.35, 6.89], [-6.32, -5.05, 7.37], [-4.22, -3.05, 7.34], [-6.32, -4.98, 10.13], [-4.21, -7.69, 10.2], [-4.22, -2.97, 10.22], [-6.32, -1.05, 10.43], [-8.43, -3.08, 13.13], [-6.32, -5.74, 13.34], [-6.32, -1.1, 13.34], [-4.22, -8.41, 13.56], [-6.32, -1.16, 16.24], [-4.22, -3.83, 16.45], [-4.22, -8.47, 16.45], [-6.32, -6.5, 16.67], [-8.42, -8.54, 19.28], [-6.32, -2.02, 19.69], [-6.3, -6.64, 19.5], [-4.2, -4.62, 19.84], [-6.3, -7.0, 22.26], [-8.46, -9.27, 23.46], [-8.34, -5.09, 22.63], [-6.29, -3.21, 23.29], [-4.21, -6.86, 6.9], [-2.1, -0.35, 6.89], [-2.11, -5.05, 7.37], [-8.43, -3.05, 7.34], [-2.11, -4.98, 10.13], [-8.43, -7.69, 10.2], [-8.43, -2.97, 10.22], [-2.11, -1.05, 10.43], [-4.22, -3.08, 13.13], [-2.11, -5.74, 13.34], [-2.11, -1.1, 13.34], [-8.43, -8.41, 13.56], [-2.11, -1.16, 16.24], [-8.43, -3.83, 16.45], [-8.43, -8.47, 16.45], [-2.11, -6.5, 16.67], [-4.2, -8.55, 19.28], [-2.1, -2.0, 19.59], [-2.11, -6.63, 19.53], [-8.42, -4.62, 19.83], [-2.07, -6.91, 22.28], [-4.13, -9.26, 23.56], [-4.25, -5.1, 22.71], [-2.05, -3.34, 23.64], [-8.43, -16.14, 6.9], [-6.32, -9.62, 6.89], [-6.32, -14.33, 7.37], [-4.22, -12.33, 7.34], [-6.32, -14.26, 10.13], [-4.21, -16.97, 10.2], [-4.22, -12.25, 10.22], [-6.32, -10.33, 10.43], [-8.43, -12.35, 13.13], [-6.32, -15.02, 13.34], [-6.32, -10.38, 13.34], [-4.22, -17.69, 13.56], [-6.32, -10.44, 16.24], [-4.22, -13.11, 16.45], [-4.22, -17.75, 16.45], [-6.32, -15.78, 16.67], [-8.43, -17.82, 19.36], [-6.32, -11.09, 19.64], [-6.34, -15.82, 19.58], [-4.23, -13.85, 19.76], [-6.36, -15.79, 22.46], [-4.46, -0.1, 22.6], [-8.5, -13.86, 22.64], [-6.3, -11.81, 22.94], [-4.21, -16.14, 6.9], [-10.53, -9.62, 6.89], [-10.54, -14.33, 7.37], [-8.43, -12.33, 7.34], [-10.54, -14.26, 10.13], [-8.43, -16.97, 10.2], [-8.43, -12.25, 10.22], [-10.54, -10.33, 10.43], [-4.22, -12.35, 13.13], [-10.54, -15.02, 13.34], [-10.54, -10.38, 13.34], [-8.43, -17.69, 13.56], [-10.54, -10.44, 16.24], [-8.43, -13.11, 16.45], [-8.43, -17.75, 16.45], [-10.54, -15.78, 16.67], [-4.22, -17.81, 19.34], [-10.53, -11.11, 19.6], [-10.54, -15.82, 19.57], [-8.44, -13.85, 19.77], [-10.57, -15.85, 22.48], [-4.45, -18.54, 22.55], [-4.19, -13.87, 22.58], [-10.56, -11.87, 22.83], [-4.16, -0.6, 46.61], [-10.53, -17.98, 45.93], [-6.13, -18.0, 45.96], [-8.31, -0.6, 46.87], [-10.38, -15.92, 44.51], [-8.37, -1.86, 44.63], [-4.15, -14.47, 44.46], [-6.36, -3.54, 44.41], [-8.38, -0.48, 42.44], [-6.24, -17.52, 42.39], [-10.43, -17.5, 42.38], [-4.08, -0.51, 42.32], [-6.18, -3.59, 40.34], [-4.13, -2.04, 40.29], [-8.34, -14.42, 40.28], [-10.5, -15.96, 40.23], [-4.18, -0.49, 38.24], [-10.45, -17.51, 38.19], [-6.24, -17.51, 38.19], [-8.29, -0.49, 38.14], [-10.4, -15.96, 36.15], [-8.34, -14.42, 36.09], [-4.13, -2.05, 36.09], [-6.29, -3.59, 36.04], [-8.4, -0.49, 34.05], [-6.24, -17.51, 34.0], [-10.45, -17.51, 34.0], [-4.07, -0.49, 33.94], [-6.18, -3.59, 31.95], [-4.13, -2.04, 31.9], [-8.34, -14.42, 31.9], [-10.5, -15.96, 31.85], [-4.18, -0.48, 29.96], [-10.46, -17.56, 29.85], [-6.24, -17.54, 29.88], [-8.3, -0.48, 29.83], [-10.37, -15.83, 28.0], [-8.31, -2.05, 27.86], [-4.09, -2.13, 27.93], [-6.27, -3.55, 27.69], [-8.25, -0.64, 25.74], [-6.06, -17.9, 26.31], [-10.47, -17.88, 26.49], [-4.04, -0.5, 25.88], [-4.16, -12.97, 46.61], [-6.32, -11.79, 45.93], [-10.35, -11.82, 45.96], [-8.31, -12.98, 46.87], [-6.16, -9.73, 44.51], [-8.37, -14.23, 44.63], [-8.37, -8.28, 44.46], [-6.36, -15.92, 44.41], [-8.38, -12.86, 42.44], [-10.46, -11.34, 42.39], [-6.22, -11.31, 42.38], [-4.08, -12.88, 42.32], [-6.18, -15.96, 40.34], [-4.13, -14.42, 40.29], [-4.13, -8.23, 40.28], [-6.29, -9.77, 40.23], [-4.18, -12.87, 38.24], [-6.24, -11.32, 38.19], [-10.45, -11.32, 38.19], [-8.29, -12.87, 38.14], [-6.18, -9.77, 36.15], [-4.13, -8.23, 36.09], [-4.13, -14.42, 36.09], [-6.29, -15.96, 36.04], [-8.4, -12.87, 34.05], [-10.45, -11.32, 34.0], [-6.24, -11.32, 34.0], [-4.07, -12.87, 33.94], [-6.18, -15.96, 31.95], [-4.13, -14.42, 31.9], [-4.13, -8.23, 31.9], [-6.29, -9.77, 31.85], [-4.21, -12.73, 29.91], [-6.23, -11.13, 29.61], [-10.46, -11.21, 29.68], [-8.27, -12.72, 29.81], [-6.2, -9.8, 27.32], [-8.29, -14.4, 27.95], [-4.17, -14.44, 27.95], [-6.29, -15.94, 27.82], [-8.46, -13.28, 25.71], [-10.43, -11.68, 25.37], [-6.36, -11.87, 25.43], [-4.09, -13.14, 25.7], [-8.38, -6.79, 46.61], [-2.1, -5.61, 45.93], [-6.13, -5.63, 45.96], [-4.09, -6.79, 46.87], [-1.95, -3.55, 44.51], [-4.16, -8.05, 44.63], [-4.15, -2.1, 44.46], [-10.57, -9.73, 44.41], [-4.16, -6.67, 42.44], [-6.24, -5.15, 42.39], [-2.0, -5.12, 42.38], [-8.3, -6.7, 42.32], [-10.4, -9.77, 40.34], [-8.34, -8.23, 40.29], [-8.34, -2.05, 40.28], [-2.07, -3.59, 40.23], [-8.4, -6.68, 38.24], [-2.02, -5.14, 38.19], [-6.24, -5.14, 38.19], [-4.07, -6.68, 38.14], [-1.97, -3.59, 36.15], [-8.34, -2.04, 36.09], [-8.34, -8.23, 36.09], [-10.5, -9.77, 36.04], [-4.18, -6.68, 34.05], [-6.24, -5.14, 34.0], [-2.02, -5.14, 34.0], [-8.29, -6.68, 33.94], [-10.4, -9.77, 31.95], [-8.34, -8.23, 31.9], [-8.34, -2.05, 31.9], [-2.07, -3.59, 31.85], [-8.38, -6.76, 29.79], [-2.03, -5.23, 29.84], [-6.22, -5.18, 29.78], [-4.09, -6.78, 29.67], [-1.92, -3.55, 27.9], [-4.14, -8.19, 27.44], [-8.34, -8.19, 27.52], [-10.5, -9.79, 27.31], [-4.22, -6.31, 25.6], [-6.18, -4.63, 25.3], [-2.1, -4.81, 25.6], [-8.28, -6.25, 25.62]], "relaxed_positions_A": [[-8.43, -6.86, 6.9], [-6.32, -0.35, 6.89], [-6.32, -5.05, 7.37], [-4.22, -3.05, 7.34], [-6.32, -4.98, 10.13], [-4.21, -7.69, 10.2], [-4.22, -2.97, 10.22], [-6.32, -1.05, 10.43], [-8.43, -3.08, 13.13], [-6.32, -5.74, 13.34], [-6.32, -1.1, 13.34], [-4.22, -8.41, 13.56], [-6.32, -1.16, 16.24], [-4.22, -3.83, 16.45], [-4.22, -8.47, 16.45], [-6.32, -6.5, 16.67], [-8.42, -8.54, 19.29], [-6.31, -2.0, 19.68], [-6.3, -6.63, 19.51], [-4.19, -4.61, 19.85], [-6.3, -6.99, 22.28], [-8.47, -9.25, 23.42], [-8.34, -5.07, 22.64], [-6.29, -3.2, 23.3], [-4.21, -6.86, 6.9], [-2.1, -0.35, 6.89], [-2.11, -5.05, 7.37], [-8.43, -3.05, 7.34], [-2.11, -4.98, 10.13], [-8.43, -7.69, 10.2], [-8.43, -2.97, 10.22], [-2.11, -1.05, 10.43], [-4.22, -3.08, 13.13], [-2.11, -5.74, 13.34], [-2.11, -1.1, 13.34], [-8.43, -8.41, 13.56], [-2.11, -1.16, 16.24], [-8.43, -3.83, 16.45], [-8.43, -8.47, 16.45], [-2.11, -6.5, 16.67], [-4.21, -8.55, 19.29], [-2.1, -1.97, 19.57], [-2.1, -6.63, 19.53], [-8.42, -4.6, 19.84], [-2.07, -6.92, 22.28], [-4.13, -9.25, 23.53], [-4.24, -5.09, 22.7], [-2.05, -3.34, 23.67], [-8.43, -16.14, 6.9], [-6.32, -9.62, 6.89], [-6.32, -14.33, 7.37], [-4.22, -12.33, 7.34], [-6.32, -14.26, 10.13], [-4.21, -16.97, 10.2], [-4.22, -12.25, 10.22], [-6.32, -10.33, 10.43], [-8.43, -12.35, 13.13], [-6.32, -15.02, 13.34], [-6.32, -10.38, 13.34], [-4.22, -17.69, 13.56], [-6.32, -10.44, 16.24], [-4.22, -13.11, 16.45], [-4.22, -17.75, 16.45], [-6.32, -15.78, 16.67], [-8.43, -17.81, 19.36], [-6.32, -11.08, 19.64], [-6.34, -15.81, 19.58], [-4.22, -13.84, 19.76], [-6.35, -15.79, 22.48], [-4.39, -0.06, 22.58], [-8.49, -13.85, 22.63], [-6.3, -11.81, 22.95], [-4.21, -16.14, 6.9], [-10.53, -9.62, 6.89], [-10.54, -14.33, 7.37], [-8.43, -12.33, 7.34], [-10.54, -14.26, 10.13], [-8.43, -16.97, 10.2], [-8.43, -12.25, 10.22], [-10.54, -10.33, 10.43], [-4.22, -12.35, 13.13], [-10.54, -15.02, 13.34], [-10.54, -10.38, 13.34], [-8.43, -17.69, 13.56], [-10.54, -10.44, 16.24], [-8.43, -13.11, 16.45], [-8.43, -17.75, 16.45], [-10.54, -15.78, 16.67], [-4.21, -17.81, 19.35], [-10.53, -11.09, 19.61], [-10.54, -15.82, 19.56], [-8.44, -13.84, 19.77], [-10.56, -15.83, 22.5], [-4.37, -18.52, 22.55], [-4.19, -13.87, 22.57], [-10.56, -11.86, 22.84], [-4.17, -0.59, 46.64], [-10.54, -17.97, 45.96], [-6.14, -18.0, 45.98], [-8.31, -0.6, 46.89], [-10.38, -15.91, 44.53], [-8.38, -1.86, 44.65], [-4.16, -14.46, 44.48], [-6.36, -3.54, 44.43], [-8.38, -0.48, 42.47], [-6.25, -17.52, 42.41], [-10.43, -17.49, 42.41], [-4.09, -0.5, 42.35], [-6.19, -3.58, 40.36], [-4.13, -2.04, 40.31], [-8.35, -14.41, 40.31], [-10.51, -15.95, 40.25], [-4.18, -0.49, 38.26], [-10.45, -17.5, 38.21], [-6.24, -17.5, 38.21], [-8.29, -0.49, 38.16], [-10.4, -15.95, 36.17], [-8.35, -14.41, 36.12], [-4.13, -2.04, 36.12], [-6.29, -3.58, 36.06], [-8.4, -0.49, 34.07], [-6.24, -17.5, 34.02], [-10.45, -17.5, 34.02], [-4.08, -0.49, 33.97], [-6.19, -3.58, 31.98], [-4.13, -2.04, 31.93], [-8.35, -14.41, 31.92], [-10.51, -15.95, 31.87], [-4.2, -0.48, 29.98], [-10.45, -17.54, 29.89], [-6.25, -17.55, 29.91], [-8.29, -0.46, 29.86], [-10.4, -15.86, 27.99], [-8.32, -2.05, 27.9], [-4.11, -2.13, 27.94], [-6.29, -3.54, 27.7], [-8.31, -0.65, 25.77], [-6.09, -17.89, 26.35], [-10.51, -17.88, 26.43], [-4.05, -0.49, 25.88], [-4.17, -12.97, 46.64], [-6.32, -11.79, 45.96], [-10.35, -11.81, 45.98], [-8.31, -12.97, 46.89], [-6.16, -9.73, 44.53], [-8.38, -14.23, 44.65], [-8.37, -8.28, 44.48], [-6.36, -15.91, 44.43], [-8.38, -12.85, 42.47], [-10.46, -11.33, 42.41], [-6.22, -11.3, 42.41], [-4.09, -12.88, 42.35], [-6.19, -15.95, 40.36], [-4.13, -14.41, 40.31], [-4.13, -8.23, 40.31], [-6.29, -9.77, 40.25], [-4.18, -12.86, 38.26], [-6.24, -11.32, 38.21], [-10.45, -11.32, 38.21], [-8.29, -12.86, 38.16], [-6.19, -9.77, 36.17], [-4.13, -8.22, 36.12], [-4.13, -14.41, 36.12], [-6.29, -15.95, 36.06], [-8.4, -12.86, 34.07], [-10.45, -11.32, 34.02], [-6.24, -11.32, 34.02], [-4.08, -12.86, 33.97], [-6.19, -15.95, 31.98], [-4.13, -14.41, 31.93], [-4.13, -8.23, 31.92], [-6.29, -9.77, 31.87], [-4.21, -12.74, 29.93], [-6.22, -11.14, 29.63], [-10.46, -11.21, 29.69], [-8.27, -12.72, 29.84], [-6.2, -9.8, 27.35], [-8.32, -14.4, 27.99], [-4.19, -14.46, 27.97], [-6.33, -15.94, 27.84], [-8.48, -13.31, 25.74], [-10.42, -11.69, 25.39], [-6.37, -11.9, 25.44], [-4.08, -13.14, 25.73], [-8.38, -6.78, 46.64], [-2.11, -5.6, 45.96], [-6.14, -5.63, 45.98], [-4.1, -6.78, 46.89], [-1.95, -3.54, 44.53], [-4.16, -8.04, 44.65], [-4.16, -2.09, 44.48], [-10.58, -9.72, 44.43], [-4.16, -6.66, 42.47], [-6.25, -5.14, 42.41], [-2.0, -5.12, 42.41], [-8.3, -6.69, 42.35], [-10.4, -9.77, 40.36], [-8.35, -8.22, 40.31], [-8.35, -2.04, 40.31], [-2.08, -3.58, 40.25], [-8.4, -6.67, 38.26], [-2.02, -5.13, 38.21], [-6.24, -5.13, 38.21], [-4.08, -6.67, 38.16], [-1.97, -3.58, 36.17], [-8.35, -2.04, 36.12], [-8.35, -8.23, 36.12], [-10.51, -9.77, 36.06], [-4.18, -6.67, 34.07], [-6.24, -5.13, 34.02], [-2.02, -5.13, 34.02], [-8.29, -6.67, 33.97], [-10.4, -9.77, 31.98], [-8.35, -8.22, 31.93], [-8.35, -2.04, 31.92], [-2.08, -3.58, 31.87], [-8.39, -6.75, 29.82], [-2.03, -5.23, 29.85], [-6.23, -5.17, 29.8], [-4.09, -6.77, 29.69], [-1.93, -3.55, 27.91], [-4.13, -8.2, 27.48], [-8.34, -8.18, 27.54], [-10.51, -9.78, 27.31], [-4.24, -6.32, 25.62], [-6.2, -4.61, 25.29], [-2.12, -4.84, 25.62], [-8.28, -6.26, 25.64]], "largest_force_eV_per_A": 0.025}, "run_times": ["structure search with the learned potential PET-MAD and D3 (228 atoms): 465 s on 16 vCPUs (AMD EPYC).", "r²SCAN+rVV10 potentials and edges of a bulk crystal in our DFT code, 2 runs (4 to 8 atoms): 6 to 8 s each on 16 vCPUs (AMD EPYC).", "HSE06 band edges of a bulk crystal in our DFT code (4 atoms): 34 s on 16 vCPUs (AMD EPYC).", "HSE06 band edges of a bulk crystal in our DFT code (8 atoms): 24 s on 16 vCPUs (Intel Xeon).", "r²SCAN+rVV10 relaxation of a slab in our DFT code, 3 runs (96 to 228 atoms): 91 to 1,948 s each on 16 vCPUs (AMD EPYC, Intel Xeon).", "r²SCAN+rVV10 single point of a slab in our DFT code (228 atoms): 1,041 s on 60 vCPUs (AMD EPYC).", "r²SCAN+rVV10 single point of a slab in our DFT code, 2 runs (96 to 132 atoms): 149 to 458 s each on 16 vCPUs (AMD EPYC, Intel Xeon)."]}